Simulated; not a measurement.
{"formula": "Nb2NiTe6", "space_group": "C2/m", "property": "plasma frequency and Fermi velocity", "method": {"name": "r²SCAN+rVV10", "program": "The DFT code and BoltzTraP2 26.3.1", "known_error": "In our tests on 28 metals, its plasma frequencies missed the measured ones by 13% in the median and were mostly too high, most of all in the magnets Fe and FeSn, at 1.7 and 2.6 times the measured."}, "notes": ["BoltzTraP2 interpolated the bands from 663 irreducible k-points. The sums over the Fermi surface are at 300 K, without spin–orbit coupling. The plasma frequency is Drude's, unscreened. All electrons are taken to have one mean free path λ, which isn't calculated. Correlations that make electrons heavier are left out."], "values": {"plasma_frequency_eV": 1.95, "rms_fermi_velocity_1e5_m_per_s": 3.89, "resistivity_times_mean_free_path_1e-16_ohm_m2": 53.2, "lowest_plasma_frequency_eV": 0.74, "highest_plasma_frequency_eV": 2.96, "resistivity_times_mean_free_path_along_best_axis_1e-16_ohm_m2": 24.9, "resistivity_times_mean_free_path_along_worst_axis_1e-16_ohm_m2": 256}, "structure": {"cell": {"a": 13.74, "b": 3.591, "c": 11.188, "beta": 118.6}, "sites": [["Ni", "2a", 0, 0, 0], ["Nb", "4i", 0.3296, 0, 0.7187], ["Te", "4i", -0.0043, 0, 0.2224], ["Te", "4i", 0.2068, 0, 0.1154], ["Te", "4i", 0.3385, 0, 0.461]], "relaxed_in": "r²SCAN+rVV10", "starting_structure": "a guess, made by putting other elements into a structure that a learned potential had relaxed, and scaling its cell"}, "ground_state": {"method": "r²SCAN+rVV10", "program": "dft", "energy_above_hull_meV_per_atom": 45, "magnetic_order": "none"}, "notes_on_the_results": {"notes": ["The plasma frequency is 2.96 eV along b, 1.47 at 12° from the normal to the ab plane and 0.74 at 12° from a, with a root mean square of 1.95. On their own k-mesh, these sums have 0.26 states per eV and atom at the Fermi level.", "The resistivity times λ is 24.9 × 10⁻¹⁶ Ω m² along b, 81.2 at 12° from the normal to the ab plane and 256 at 12° from a, with a harmonic mean of 53.2."]}, "run_times": {"this_property": ["r²SCAN+rVV10 single point with band energies, 5 runs (9 atoms, 225 k-points): from 12 s (bands at 111 k-points) to 29 s (bands at 320 k-points) on 16 vCPUs (AMD EPYC), summing to 1.9 min.", "BoltzTraP2, band interpolation and Boltzmann transport, 3 runs (9 atoms, 4 bands): from 2 s (111 irreducible k-points) to 5 s (663 irreducible k-points) on 4 vCPUs (AMD EPYC), summing to 9 s.", "Together these used 31 vCPU-minutes."]}}